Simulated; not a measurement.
{"series": "added X (6.1 per nm², or 1 for each (1×1) cell of the unreconstructed face), on bare GaN(10-10)", "what_changes": "the halogen X", "about": "These values are gathered from the members' own records, and the series may have further members that aren't given here. A pair of members is compared in the methods that have both. The methods disagree on it if two put it in opposite orders, each by more than any stated margin, and it's otherwise too close to tell if one is within that margin. Signs are counted likewise. A percentage is null where the mean size is within the margin. Agreement between methods doesn't show that they're right.", "quantities": [{"quantity": "the mean energy of 1/2 X₂(g) → X(surface), in eV", "methods_and_checks": ["r²SCAN+rVV10, on the lowest structures that a search on learned potentials and DFT's relaxations found. A mean or a change counts from the starting surface. RPBE, rev-vdW-DF2 and HSE06 are single points on the r²SCAN+rVV10 structures and lattice, and of those only rev-vdW-DF2 has dispersion. The cell keeps the untreated lattice, so a modified layer can be strained. Energies have no zero-point, thermal or spin–orbit terms, and none is a barrier. These values haven't been checked against measurements."], "members": [{"member": "F", "note": "Back bonds broken in the cell: 11. Added atoms that lie beneath a neighbour: 1. Atoms other than H, N, O, S and halogens that lie over 1.2 Å from the starting places that they best match: 1 Ga (up to 4.1 Å; 1 lifted by over 1.5 Å, and at most 2.5). New bonds among the surface's own atoms: 2 N–N and 1 Ga–N. Formed, and still on the surface: 1 N₃.", "r²SCAN+rVV10": -3.41, "RPBE": -3.15, "rev-vdW-DF2": -3.28, "HSE06": -3.3}, {"member": "Cl", "note": "Back bonds broken in the cell: 6. Added atoms that lie beneath a neighbour: 0. Atoms other than H, N, O, S and halogens that lie over 1.2 Å from the starting places that they best match: 1 Ga (up to 1.2 Å). New bonds among the surface's own atoms: 1 Ga–Ga, 2 N–N and 2 Ga–N. DFT also reached a lower structure, which doesn't count, as N₂ had come off it. The lowest that doesn't count lies 0.24 eV a cell below this one (2% of the first reaction's size). Formed, and still on the surface: 1 N₃.", "r²SCAN+rVV10": -1.81, "RPBE": -1.4, "rev-vdW-DF2": -1.65, "HSE06": -1.58}], "agreement": {"margin": 0.03, "all methods": {"on_each_member's_sign": {"agree": 2, "disagree": 0}, "on_each_pair's_order": {"agree": 1, "disagree": 0}}, "RPBE against r²SCAN+rVV10": {"on_each_member's_sign": {"agree": 2, "disagree": 0}, "on_each_pair's_order": {"agree": 1, "disagree": 0}, "mean_difference": 0.335, "mean_absolute_difference_as_percent_of_the_mean_size": 12.8, "mean_absolute_difference_in_changes_between_members_as_percent_of_their_mean_size": 9.4}, "rev-vdW-DF2 against r²SCAN+rVV10": {"on_each_member's_sign": {"agree": 2, "disagree": 0}, "on_each_pair's_order": {"agree": 1, "disagree": 0}, "mean_difference": 0.145, "mean_absolute_difference_as_percent_of_the_mean_size": 5.6, "mean_absolute_difference_in_changes_between_members_as_percent_of_their_mean_size": 1.9}, "HSE06 against r²SCAN+rVV10": {"on_each_member's_sign": {"agree": 2, "disagree": 0}, "on_each_pair's_order": {"agree": 1, "disagree": 0}, "mean_difference": 0.17, "mean_absolute_difference_as_percent_of_the_mean_size": 6.5, "mean_absolute_difference_in_changes_between_members_as_percent_of_their_mean_size": 7.5}}}, {"quantity": "the rise of the vacuum level over the slab's inside, in eV", "methods_and_checks": ["r²SCAN+rVV10, on the lowest structures that a search on learned potentials and DFT's relaxations found. A mean or a change counts from the starting surface. RPBE, rev-vdW-DF2 and HSE06 are single points on the r²SCAN+rVV10 structures and lattice, and of those only rev-vdW-DF2 has dispersion. The cell keeps the untreated lattice, so a modified layer can be strained. Energies have no zero-point, thermal or spin–orbit terms, and none is a barrier. These values haven't been checked against measurements. A rebuilt layer's shift of levels depends on the structure that its search ended in, which all the methods share. In 76 such layers a second search moved it by a mean 22% (0.24 eV) in r²SCAN+rVV10, and by up to 2 eV, with a change of sign. It moved 78 plain overlayers' shifts by a mean 4%, and seven of those by 0.05 to 0.5 eV."], "members": [{"member": "F", "r²SCAN+rVV10": 1.42, "RPBE": 1.37, "rev-vdW-DF2": 1.26, "HSE06": 1.58}, {"member": "Cl", "r²SCAN+rVV10": 1.81, "RPBE": 1.84, "rev-vdW-DF2": 1.67, "HSE06": 1.95}], "agreement": {"margin": 0.03, "all methods": {"on_each_member's_sign": {"agree": 2, "disagree": 0}, "on_each_pair's_order": {"agree": 1, "disagree": 0}}, "RPBE against r²SCAN+rVV10": {"on_each_member's_sign": {"agree": 2, "disagree": 0}, "on_each_pair's_order": {"agree": 1, "disagree": 0}, "mean_difference": -0.01, "mean_absolute_difference_as_percent_of_the_mean_size": 2.5, "mean_absolute_difference_in_changes_between_members_as_percent_of_their_mean_size": 20.5}, "rev-vdW-DF2 against r²SCAN+rVV10": {"on_each_member's_sign": {"agree": 2, "disagree": 0}, "on_each_pair's_order": {"agree": 1, "disagree": 0}, "mean_difference": -0.15, "mean_absolute_difference_as_percent_of_the_mean_size": 9.3, "mean_absolute_difference_in_changes_between_members_as_percent_of_their_mean_size": 5.1}, "HSE06 against r²SCAN+rVV10": {"on_each_member's_sign": {"agree": 2, "disagree": 0}, "on_each_pair's_order": {"agree": 1, "disagree": 0}, "mean_difference": 0.15, "mean_absolute_difference_as_percent_of_the_mean_size": 9.3, "mean_absolute_difference_in_changes_between_members_as_percent_of_their_mean_size": 5.1}}}, {"quantity": "the energy to take off GaX₃(g), in eV", "methods_and_checks": ["r²SCAN+rVV10. Each value is one local removal from the lowest structure that a search found, with ligands from within 5 Å. What stays behind was only relaxed, so a value is an upper bound, and can jump by several eV between members with the atom that was within reach and how well its hole heals. All the methods share those structures, so their agreement doesn't make such a jump a trend in etching. None has been checked against a measurement. RPBE, rev-vdW-DF2 and HSE06 are single points on the r²SCAN+rVV10 structures and lattice, and of those only rev-vdW-DF2 has dispersion. The cell keeps the untreated lattice, so a modified layer can be strained. Energies have no zero-point, thermal or spin–orbit terms, and none is a barrier."], "members": [{"member": "F", "note": "Bonds cut: 1 Ga–N and 4 Ga–F. It had none of its 3 ligands, and took 3 from other atoms. With the rest in its lowest known form it would be 4.42 eV in r²SCAN+rVV10.", "r²SCAN+rVV10": 5.16, "RPBE": 3.61, "rev-vdW-DF2": 4.7, "HSE06": 4.55}, {"member": "Cl", "note": "Bonds cut: 3 Ga–N and 2 Ga–Cl. It had 1 of its 3 ligands, and took 2 from other atoms.", "r²SCAN+rVV10": 4.53, "RPBE": 2.39, "rev-vdW-DF2": 4.0, "HSE06": 3.56}], "agreement": {"margin": 0.03, "all methods": {"on_each_member's_sign": {"agree": 2, "disagree": 0}, "on_each_pair's_order": {"agree": 1, "disagree": 0}}, "RPBE against r²SCAN+rVV10": {"on_each_member's_sign": {"agree": 2, "disagree": 0}, "on_each_pair's_order": {"agree": 1, "disagree": 0}, "mean_difference": -1.85, "mean_absolute_difference_as_percent_of_the_mean_size": 38.1, "mean_absolute_difference_in_changes_between_members_as_percent_of_their_mean_size": 93.7}, "rev-vdW-DF2 against r²SCAN+rVV10": {"on_each_member's_sign": {"agree": 2, "disagree": 0}, "on_each_pair's_order": {"agree": 1, "disagree": 0}, "mean_difference": -0.495, "mean_absolute_difference_as_percent_of_the_mean_size": 10.2, "mean_absolute_difference_in_changes_between_members_as_percent_of_their_mean_size": 11.1}, "HSE06 against r²SCAN+rVV10": {"on_each_member's_sign": {"agree": 2, "disagree": 0}, "on_each_pair's_order": {"agree": 1, "disagree": 0}, "mean_difference": -0.79, "mean_absolute_difference_as_percent_of_the_mean_size": 16.3, "mean_absolute_difference_in_changes_between_members_as_percent_of_their_mean_size": 57.1}}}]}